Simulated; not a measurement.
{"series": "Single impacts of Ar at 15 eV on Cu(111), along the normal, aimed at point 1 of an evenly scattered sequence", "what_changes": "the surface's ending or coverage, and with it the atoms at the aim", "about": "These values are gathered from the members' own records, and the series may have further members that aren't given here. A pair of members is compared in the methods that have both. The methods disagree on it if two put it in opposite orders, each by more than any stated margin, and it's otherwise too close to tell if one is within that margin. Signs are counted likewise. A percentage is null where the mean size is within the margin. Agreement between methods doesn't show that they're right.", "quantities": [{"quantity": "the share of its energy that the projectile takes away, in %", "methods_and_checks": [{"for": ["bare Cu(111)"], "about": "Each value is from one trajectory of a neutral atom into a slab at rest, by Born–Oppenheimer dynamics in VASP in the functional that is named. In r²SCAN this method passed our check against measured scattering and trapping of noble gases on Pt and W, which doesn't test damage or sputtering. The periodic cells are small, which can change what leaves and the damage. Such cells were tested against much larger ones with Ar, on a learned potential. Where either cell lost an atom off its top, both lost as many in about 70%. The counts of broken bonds differed by 28% of their mean. Bonds are judged by distance."}, {"for": ["bare Cu(111), after adding 9.1 Cl per nm²"], "about": "Each value is from one trajectory of a neutral atom into a slab at rest, by Born–Oppenheimer dynamics in VASP in the functional that is named. It hasn't been checked against measurements. The periodic cells are small, which can change what leaves and the damage. Such cells were tested against much larger ones with Ar, on a learned potential. Where either cell lost an atom off its top, both lost as many in about 70%. The counts of broken bonds differed by 28% of their mean. Bonds are judged by distance."}], "members": [{"member": "bare Cu(111)", "note": "In r²SCAN: The Ar is reflected, and keeps 3.76 eV (25.1% of its energy). Nothing else leaves within 205 fs. No bond is left broken or new.", "r²SCAN": 25.1}, {"member": "bare Cu(111), after adding 9.1 Cl per nm²", "note": "In r²SCAN: The Ar is reflected, and keeps 1.39 eV (9.3% of its energy). Nothing else leaves within 543 fs. Its own record lists a doubt.", "r²SCAN": 9.3}]}, {"quantity": "the projectile's greatest depth beneath the top layer of Cu atoms, in Å", "methods_and_checks": [{"for": ["bare Cu(111)"], "about": "Each value is from one trajectory of a neutral atom into a slab at rest, by Born–Oppenheimer dynamics in VASP in the functional that is named. In r²SCAN this method passed our check against measured scattering and trapping of noble gases on Pt and W, which doesn't test damage or sputtering. That layer's height is the one above which the slab at rest has about one such atom per 30 Å²."}, {"for": ["bare Cu(111), after adding 9.1 Cl per nm²"], "about": "Each value is from one trajectory of a neutral atom into a slab at rest, by Born–Oppenheimer dynamics in VASP in the functional that is named. It hasn't been checked against measurements. That layer's height is the one above which the slab at rest has about one such atom per 30 Å²."}], "members": [{"member": "bare Cu(111)", "note": "Its highest Cu, which is bonded to 9 Cu, lies 0.0 Å above that layer, and its highest atom of any kind 0.0 Å.", "r²SCAN": -1.1}, {"member": "bare Cu(111), after adding 9.1 Cl per nm²", "note": "Its highest Cu, which is bonded to 9 Cu and 3 Cl, lies 0.2 Å above that layer, and its highest atom of any kind 1.8 Å. Its own record lists a doubt.", "r²SCAN": -2.13}]}, {"quantity": "the greatest kinetic energy of any of the slab's atoms, in eV", "methods_and_checks": [{"for": ["bare Cu(111)"], "about": "Each value is from one trajectory of a neutral atom into a slab at rest, by Born–Oppenheimer dynamics in VASP in the functional that is named. In r²SCAN this method passed our check against measured scattering and trapping of noble gases on Pt and W, which doesn't test damage or sputtering."}, {"for": ["bare Cu(111), after adding 9.1 Cl per nm²"], "about": "Each value is from one trajectory of a neutral atom into a slab at rest, by Born–Oppenheimer dynamics in VASP in the functional that is named. It hasn't been checked against measurements."}], "members": [{"member": "bare Cu(111)", "r²SCAN": 7.24}, {"member": "bare Cu(111), after adding 9.1 Cl per nm²", "note": "Its own record lists a doubt.", "r²SCAN": 5.68}]}, {"quantity": "the potential energy at the step with the greatest force on the projectile, in eV", "methods_and_checks": ["Single points in VASP on structures from one r²SCAN trajectory for each member, counted from the slab at rest and the projectile far away. All the methods share those structures, and what an impact leaves is partly chance, so their agreement doesn't make a jump between members a trend. No such energy has been checked against a measurement."], "members": [{"member": "bare Cu(111)", "r²SCAN": 8.93, "r²SCAN+rVV10": 8.72, "PBEsol": 8.43, "RPBE": 9.93}, {"member": "bare Cu(111), after adding 9.1 Cl per nm²", "note": "Its own record lists a doubt.", "r²SCAN": 6.4, "r²SCAN+rVV10": 6.23, "PBEsol": 5.8, "RPBE": 6.76}], "agreement": {"margin": 0.2, "all methods": {"on_each_member's_sign": {"agree": 2, "disagree": 0}, "on_each_pair's_order": {"agree": 1, "disagree": 0}}, "r²SCAN+rVV10 against r²SCAN": {"on_each_member's_sign": {"agree": 2, "disagree": 0}, "on_each_pair's_order": {"agree": 1, "disagree": 0}, "mean_difference": -0.19, "mean_absolute_difference_as_percent_of_the_mean_size": 2.5, "mean_absolute_difference_in_changes_between_members_as_percent_of_their_mean_size": 1.6}, "PBEsol against r²SCAN": {"on_each_member's_sign": {"agree": 2, "disagree": 0}, "on_each_pair's_order": {"agree": 1, "disagree": 0}, "mean_difference": -0.55, "mean_absolute_difference_as_percent_of_the_mean_size": 7.2, "mean_absolute_difference_in_changes_between_members_as_percent_of_their_mean_size": 4.0}, "RPBE against r²SCAN": {"on_each_member's_sign": {"agree": 2, "disagree": 0}, "on_each_pair's_order": {"agree": 1, "disagree": 0}, "mean_difference": 0.68, "mean_absolute_difference_as_percent_of_the_mean_size": 8.9, "mean_absolute_difference_in_changes_between_members_as_percent_of_their_mean_size": 25.3}}}]}